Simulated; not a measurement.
{"formula": "LaAgSb", "space_group": "P6_3/mmc", "property": "plasma frequency and Fermi velocity", "method": {"name": "r²SCAN+rVV10", "program": "The DFT code and BoltzTraP2 26.3.1", "known_error": "In our tests on 28 metals, its plasma frequencies missed the measured ones by 13% in the median and were mostly too high, most of all in the magnets Fe and FeSn, at 1.7 and 2.6 times the measured."}, "notes": ["BoltzTraP2 interpolated the bands from 882 irreducible k-points. The sums over the Fermi surface are at 300 K, without spin–orbit coupling. The plasma frequency is Drude's, unscreened. All electrons are taken to have one mean free path λ, which isn't calculated. Correlations that make electrons heavier are left out."], "caution": "Some of these results are doubtful; see the notes after them.", "values": {"plasma_frequency_eV": 0.94, "rms_fermi_velocity_1e5_m_per_s": 3.24, "resistivity_times_mean_free_path_1e-16_ohm_m2": 196, "lowest_plasma_frequency_eV": 0.9, "highest_plasma_frequency_eV": 0.96, "resistivity_times_mean_free_path_along_best_axis_1e-16_ohm_m2": 195, "resistivity_times_mean_free_path_along_worst_axis_1e-16_ohm_m2": 198}, "structure": {"cell": {"a": 4.697, "c": 16.893}, "sites": [["La", "2a", 0, 0, 0], ["La", "2b", 0, 0, 0.25], ["Ag", "4f", "1/3", "2/3", 0.1609], ["Sb", "4f", "1/3", "2/3", 0.6124]], "relaxed_in": "r²SCAN+rVV10", "starting_structure": "a guess, made by putting other elements into another crystal's structure, and relaxing or resizing it with learned potentials"}, "ground_state": {"method": "r²SCAN+rVV10", "program": "dft", "energy_above_hull_meV_per_atom": 90, "magnetic_order": "none"}, "notes_on_the_results": {"notes": ["The plasma frequency is 0.96 eV in the ab plane and 0.90 along c, with a root mean square of 0.94. On their own k-mesh, these sums have 0.087 states per eV and atom at the Fermi level.", "The resistivity times λ is 195 × 10⁻¹⁶ Ω m² in the ab plane and 198 along c, with a harmonic mean of 196.", "In this method it has few carriers, whose number rests on a slight overlap of the bands, so these figures are only rough."]}, "run_times": {"this_property": ["r²SCAN+rVV10 single point with band energies, 9 runs (12 atoms, 243 k-points): from 8 s (bands at 28 k-points) to 76 s (bands at 320 k-points) on 16 vCPUs, summing to 4.2 min.", "BoltzTraP2, band interpolation and Boltzmann transport, 5 runs (12 atoms, 4 bands): from 2 s (28 irreducible k-points) to 9 s (882 irreducible k-points) on 4 vCPUs (AMD EPYC), summing to 19 s.", "Together these used 69 vCPU-minutes."]}}